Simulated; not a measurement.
{"series": "Wet etching by H₂O₂ with HF, as an oxidant, with 3 further water molecules: M(OH) with three M′H₃ groups, one of which leaves", "what_changes": "the elements M and M′", "about": "These values are gathered from the members' own records, and the series may have further members that aren't given here. A pair of members is compared in the methods that have both. The methods disagree on it if two put it in opposite orders, each by more than any stated margin, and it's otherwise too close to tell if one is within that margin. Signs are counted likewise. A percentage is null where the mean size is within the margin. Agreement between methods doesn't show that they're right.", "quantities": [{"quantity": "the free-energy barrier at 25 °C, in kJ/mol, as the largest rise from the separate reactants, their complex or an intermediate", "methods_and_checks": ["Each cluster is a free molecule, whose name gives the bond that breaks after a dash, or as atoms 1 and 2 of its SMILES, and one step's rate isn't a film's etch rate. The functionals' values are def2-TZVPD single points by PySCF 2.15.1, in SMD water unless another continuum is named, on B3LYP-D4's structures, which a learned potential proposed, and with B3LYP-D4's vibrations. Any CCSD(T) is Psi4 1.11's DLPNO, with MP2's correction to the basis limit and ωB97M-V's solvation. The separate reactants are the cluster alone, and the etchant with its waters, each at 1 mol/L but for water, which is pure. Every method's barrier is along the path whose top is the lowest found by ωB97M-V, though it may start from a minimum beside that path, and every method's highest free energy is on that same path, which needn't be the lowest by the other methods. These calculations missed their check against measurements. ωB97M-V's barriers are 13 kJ/mol (17%) off on average for molecules in water, and order 49 of 53 clearly different pairs rightly, but its differences are about as far off as the measured ones are large. Against films' etch rates it's 27 kJ/mol (30%) off for Si, Ge and their compounds, and 44 (54%) too low for metals' oxides. It orders only 24 of 35 clear pairs of films rightly, and wrongly makes nitride faster than silica in dilute HF, and Ge slower than Si in H₂O₂.", "In our oxidations by peroxides, ωB97M-V is on average 14 kJ/mol (about 12% of the barrier) above CCSD(T) at 100 highest saddles whose O–O is over 1.7 Å, by up to 49, but on average level with it at 292 shorter ones. So a barrier with a long O–O is probably too high, and its choice between two mechanisms with unlike O–O lengths is unreliable.", "The products' complex is the lowest oxidised form that was found, which may lie further steps beyond the last saddle.", "The etchant's parts start together, and the cost of bringing them together from a dilute bath is left out."], "members": [{"member": "Si(SiH₃)₂(OH)–SiH₃", "note": "Oxidation in one step. Its zero leaves out the coming together of HF and H₂O₂ from a dilute bath, whose free energy is +10 kJ/mol by ωB97M-V at 1 mol/L, from three waters round each.", "ωB97M-V": 103.5, "PBE0-D3(BJ)": 91.1, "r²SCAN-D4": 61.5, "LC-ωPBE-D3(BJ)": 122.5, "ωB97M-V in C-PCM": 109.5}, {"member": "Si(GeH₃)₂(OH)–GeH₃", "note": "Oxidation in several steps. Its zero leaves out the coming together of HF and H₂O₂ from a dilute bath, whose free energy is +10 kJ/mol by ωB97M-V at 1 mol/L, from three waters round each. Its record lists a doubt.", "ωB97M-V": 93.1, "PBE0-D3(BJ)": 82.5, "r²SCAN-D4": 80.0, "LC-ωPBE-D3(BJ)": 110.5, "ωB97M-V in C-PCM": 99.8}, {"member": "Ge(SiH₃)₂(OH)–SiH₃", "note": "Oxidation in several steps. Its zero leaves out the coming together of HF and H₂O₂ from a dilute bath, whose free energy is +10 kJ/mol by ωB97M-V at 1 mol/L, from three waters round each.", "ωB97M-V": 71.4, "PBE0-D3(BJ)": 78.2, "r²SCAN-D4": 66.3, "LC-ωPBE-D3(BJ)": 118.1, "ωB97M-V in C-PCM": 71.9}, {"member": "Ge(GeH₃)₂(OH)–GeH₃", "note": "Oxidation in several steps. Its zero leaves out the coming together of HF and H₂O₂ from a dilute bath, whose free energy is +10 kJ/mol by ωB97M-V at 1 mol/L, from three waters round each.", "ωB97M-V": 137.1, "PBE0-D3(BJ)": 128.3, "LC-ωPBE-D3(BJ)": 157.0, "ωB97M-V in C-PCM": 148.8}]}, {"quantity": "the path's highest free energy above the separate reactants at 25 °C, in kJ/mol", "methods_and_checks": ["Each cluster is a free molecule, whose name gives the bond that breaks after a dash, or as atoms 1 and 2 of its SMILES, and one step's rate isn't a film's etch rate. The functionals' values are def2-TZVPD single points by PySCF 2.15.1, in SMD water unless another continuum is named, on B3LYP-D4's structures, which a learned potential proposed, and with B3LYP-D4's vibrations. Any CCSD(T) is Psi4 1.11's DLPNO, with MP2's correction to the basis limit and ωB97M-V's solvation. The separate reactants are the cluster alone, and the etchant with its waters, each at 1 mol/L but for water, which is pure. Every method's barrier is along the path whose top is the lowest found by ωB97M-V, though it may start from a minimum beside that path, and every method's highest free energy is on that same path, which needn't be the lowest by the other methods. These calculations missed their check against measurements. ωB97M-V's barriers are 13 kJ/mol (17%) off on average for molecules in water, and order 49 of 53 clearly different pairs rightly, but its differences are about as far off as the measured ones are large. Against films' etch rates it's 27 kJ/mol (30%) off for Si, Ge and their compounds, and 44 (54%) too low for metals' oxides. It orders only 24 of 35 clear pairs of films rightly, and wrongly makes nitride faster than silica in dilute HF, and Ge slower than Si in H₂O₂.", "In our oxidations by peroxides, ωB97M-V is on average 14 kJ/mol (about 12% of the barrier) above CCSD(T) at 100 highest saddles whose O–O is over 1.7 Å, by up to 49, but on average level with it at 292 shorter ones. So a barrier with a long O–O is probably too high, and its choice between two mechanisms with unlike O–O lengths is unreliable.", "The products' complex is the lowest oxidised form that was found, which may lie further steps beyond the last saddle.", "The etchant's parts start together, and the cost of bringing them together from a dilute bath is left out."], "members": [{"member": "Si(SiH₃)₂(OH)–SiH₃", "ωB97M-V": 103.5, "PBE0-D3(BJ)": 91.1, "r²SCAN-D4": 61.5, "LC-ωPBE-D3(BJ)": 122.5, "ωB97M-V in C-PCM": 109.5}, {"member": "Si(GeH₃)₂(OH)–GeH₃", "ωB97M-V": 93.1, "PBE0-D3(BJ)": 82.5, "r²SCAN-D4": 80.0, "LC-ωPBE-D3(BJ)": 110.5, "ωB97M-V in C-PCM": 99.8}, {"member": "Ge(SiH₃)₂(OH)–SiH₃", "ωB97M-V": 71.4, "PBE0-D3(BJ)": 78.2, "r²SCAN-D4": 66.3, "LC-ωPBE-D3(BJ)": 118.1, "ωB97M-V in C-PCM": 71.9}, {"member": "Ge(GeH₃)₂(OH)–GeH₃", "ωB97M-V": 137.1, "PBE0-D3(BJ)": 128.3, "LC-ωPBE-D3(BJ)": 157.0, "ωB97M-V in C-PCM": 148.8}]}]}